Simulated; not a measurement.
{"film": "amorphous In–Si oxide (In:Si = 5:1)", "defect": "an oxygen vacancy", "series": "Oxygen vacancies in amorphous In–Si oxide (In:Si = 5:1), from site to site", "method": "Plane-wave PAW DFT in our DFT code, at the one k-point (¼, ¼, ¼) and at the film's own fixed lattice. r²SCAN found the structures, with the middle of a smooth cutoff at 330 eV in the searches and then at 540 eV. HSE06, DD-PBE0 and HISS are single points at those structures, at 510 eV. DD-PBE0 has 1/ε∞ = 0.274 of exact exchange, by the film's calculated ε∞, and HISS is a double range-separated hybrid. An even number of electrons was relaxed without spin, and then tested for a lower magnetic state in r²SCAN, but in the hybrids only at saddles with a narrow gap. \"HSE06, relaxed\" is no single point, but has each structure converged again in HSE06. At each charge DFT relaxed starting structures about the site, and for a full shell that stayed there a learned potential proposed more. The lowest form at the site was taken, which needn't be the lowest in the cell. Where hops were searched, it then settled, step by step, into any lower minimum that it reaches with its electrons kept, either over less than 0.2 eV or, if that minimum is no hop away, by a way no higher than its lowest hop. Values are for the settled form unless they say otherwise. A vacancy lies at that O site of the perfect film which is left over when all O are matched to those by the least movement, so it can move while trapped electrons stay on some of the same metals. An ionised one often settles at another site, and its main level then includes that move. Annealing, which wasn't done, would let an ionised one find lower sites and the glass close up further about it, and so raise its levels. Where no other start held two electrons, some moved metals or an O by 1 to 3 Å to make room for them, and how fast such a form arises is unknown. A hop moves an O or H by over 1.5 Å to another site, or changes what an H is bonded to. It keeps any trapped electrons at every minimum and saddle on its way, and in r²SCAN has a barrier back of at least 0.15 eV. Its barrier is r²SCAN's highest saddle over the start, with no zero-point energy or correction for images. Where it has several, those within 0.1 eV of that one were tested too, and some lower ones, as where its prefactor is large. Its rate adds the waiting time over any of them that lengthens the wait by a quarter or more in some method. An untested one may still be the slowest. A rate is along that one way, and counts no time in any minimum but the start. A hop's end may fall further. A single hop may be undone, so these aren't the activation energies of diffusion. Climbing-image nudged elastic bands (NEBs) ran towards the likeliest neighbouring minima. A saddle was sought at each hump, and any that converged was relaxed down both sides, until saddles, or NEBs with no hump, joined the two ends, or a few rounds had run. The lowest hops found are given, with each sort of end in turn. Rates are from harmonic transition-state theory with quantum modes and no thermal expansion, times Skodje and Truhlar's tunnelling factor for a parabolic barrier. A prefactor is one saddle's rate divided by exp(−barrier/kT), so it includes the zero-point energy, which the barrier leaves out. Every method's rate has r²SCAN's prefactor, in which any other mode within 15 cm⁻¹ of zero counts as 15. The modes are the whole cell's, at the lower cutoff. Structures and charges are r²SCAN's. A metal counts as bonded to O and to H within 2.65 and 2.45 Å for In and 2.15 and 1.95 Å for Si. A bond to O is broken or made if it passes that by 0.15 Å on both sides. Coordinates are in Å from the O, the vacant site, the H or the middle of two H.", "film's_making": "The film is modelled by 6 cubic and periodic cells of 155 atoms, with no surface and no hydrogen of their own. They're fully oxidised (In at +3, Si at +4), so no cation dopes them, and they have no carriers. A learned potential cooled each from a melt, at 30 K/ps from 1,900 to 700 K, at no pressure. Its cations began mixed at random, and cells so small can't show whether they would separate. r²SCAN relaxed the cells to zero pressure, though a cube keeps a shear stress, mostly of 1 to 2 GPa, and aged them: it put a vacancy (neutral, and +2) or a proton at each O, or a hydride beside each metal atom, relaxed, undid that and relaxed again, and kept forms that were over 0.04 eV lower with no O–O or metal–metal bond. A wider search can still find lower ones. A sputtered or ALD film isn't made so, and its structure may differ.", "known_errors": "A random sample of defects was repeated, across some tens of amorphous oxides of In or Sn with various other cations. At the same structures, 55 r²SCAN barriers differed in VASP by 0.04 eV (root mean square; 5% of their mean). Against the RPA at the same structures, 227 barriers differed by 14% of their mean in r²SCAN, 8% in HSE06, 7% in DD-PBE0 and 18% in HISS (root mean squares). On average r²SCAN's were 7% lower, and HISS's 7% higher. The following tests are of the same methods in amorphous In–Ga–Zn oxides, and not in this film. At 34 sites r²SCAN's search was repeated with twice the effort and another seed. Of their 50 lowest barriers, 37 stayed within 0.05 eV. The rest moved by a median of 24%, and three several-fold, mostly as the defect began in another form. At the full cutoff and with opposite finite differences, 12 hops' r²SCAN prefactors moved by 0.08 of a decade (root mean square; 20%), but the harmonic approximation itself wasn't tested. Converged again in cells eight times as large, in r²SCAN at the lower cutoff, 61 barriers moved by 0.10 eV (root mean square; 12% of their mean), and most where the defect rearranges the film widely. Nine more had saddles whose filled level lay over r²SCAN's conduction edge or within 0.3 eV of it, and at least four of those ionised. Even with their electrons kept at the defect, the nine fell by 25% on average (17% in HSE06 at those structures), and two by over 75%. ", "lab_check": "Nothing that this method gives for defects in this film has been checked against measurements. Against six measured amorphous oxides with Sn or Mg, HSE06's gaps were on average 31% too narrow, and HISS's and DD-PBE0's 12 and 15% off (root mean squares). What follows is of the same method in oxides of In, Ga and Zn alone. We found no measured barrier or rate that is known to be this defect's, so these values are unchecked. Models of films' anneals and transistors' drift that were built on like calculations have missed their tests against measurements.", "cell": {"atoms": "In50 Si10 O95", "side_Å": 12.71, "film's_density_g/cm³": 6.14}, "site": "cell 2, site 80 (In2Si), an O that was chosen at random, apart from its cell's others", "charges": [{"charge": "+2", "start": {"vacant_O_site_in_the_perfect_film,_which_isn't_the_chosen_one": {"its_metals_(and_how_many_O_each_has)": "In at 2.11 Å (6 O), In at 2.17 Å (6 O), In at 2.18 Å (6 O), In at 2.22 Å (6 O)", "Bader_charge_e": -1.29, "electron's_potential_energy_over_the_mean_at_O_eV": 0.56}}, "search": "21 relaxations at neighbouring places, 91 NEBs and 85 saddles", "hops": [{"hop": "the vacancy moves", "found_by": "the search from cell 2, site 64 (In4), which reached this same start", "saddles_on_the_way": 2, "film's_change": {"furthest_move": "O by 2.43 Å", "move_over_0.5_Å": "9 O and 2 In", "bonds_broken": "6 In–O", "bonds_made": "9 In–O"}, "saddle": {"its_unstable_mode_moves_most": "O", "moving_O's_metals": "In at 1.96 Å (5 O), In at 1.97 Å (5 O)", "atoms_within_3.5_Å_of_the_moving_O_xyz": "O 0.00 0.00 0.00; In 0.84 1.73 -0.40; In 0.77 -1.72 0.55; O -2.26 1.30 0.38; O -0.86 2.43 -1.57; Si -2.24 1.62 -1.23; O -0.20 -1.84 2.42; O -0.62 1.89 2.35; O 2.46 -1.80 -0.64; O -2.30 0.35 -2.20; In -0.85 0.00 3.15; O 2.86 1.42 0.84; O 2.24 1.42 -2.00; Si -1.92 2.42 1.53", "imaginary_wavenumber_cm⁻¹": 93}, "end": {"metals_about_the_emptied_site": "In3"}, "end_over_the_start_eV": {"r²SCAN": 0.09, "HSE06": 0.22, "DD-PBE0": 0.21, "HISS": 0.23, "HSE06, relaxed": 0.18}, "barrier_eV": {"r²SCAN": 0.71, "HSE06": 0.74, "DD-PBE0": 0.74, "HISS": 0.77, "HSE06, relaxed": 0.72}, "barrier's_range_across_methods": {"eV": 0.06, "percent_of_their_mean": 8}, "zero-point_change_eV": -0.02, "other_saddles_that_slow_it": [{"over_r²SCAN's_highest_eV": {"r²SCAN": -0.12, "HSE06": -0.09, "DD-PBE0": -0.09, "HISS": -0.04}, "imaginary_wavenumber_cm⁻¹": 70, "zero-point_change_eV": -0.03, "prefactor_THz": {"100 °C": 34.0, "250 °C": 32.0, "400 °C": 31.0}}], "rates": {"100 °C": {"prefactor_THz": 100.0, "log10_of_the_rate_per_second": {"r²SCAN": 4.4, "HSE06": 4.0, "DD-PBE0": 3.9, "HISS": 3.3, "HSE06, relaxed": 4.2}, "range_in_decades": 1.1}, "250 °C": {"prefactor_THz": 110.0, "log10_of_the_rate_per_second": {"r²SCAN": 7.1, "HSE06": 6.8, "DD-PBE0": 6.7, "HISS": 6.2, "HSE06, relaxed": 6.9}, "range_in_decades": 0.9}, "400 °C": {"prefactor_THz": 110.0, "log10_of_the_rate_per_second": {"r²SCAN": 8.6, "HSE06": 8.3, "DD-PBE0": 8.2, "HISS": 7.8, "HSE06, relaxed": 8.4}, "range_in_decades": 0.8}}, "notes": ["Its rates count the other saddle given too, while the barrier and the prefactor beside them are those of r²SCAN's highest alone. A height over it is from single points at both saddles, as the search left them, with spin tested only at a narrow gap. Relaxed HSE06 takes HSE06's."]}, {"hop": "the vacancy moves", "saddles_on_the_way": 1, "at_the_highest": "a rearrangement on the way", "film's_change": {"furthest_move": "O by 2.43 Å", "move_over_0.5_Å": "9 O and 2 In", "bonds_broken": "6 In–O", "bonds_made": "9 In–O"}, "saddle": {"its_unstable_mode_moves_most": "In", "moving_O's_metals": "In at 2.01 Å (5 O), In at 2.02 Å (5 O)", "atoms_within_3.5_Å_of_the_moving_O_xyz": "O 0.00 0.00 0.00; In 0.55 -1.43 1.30; In 0.63 1.88 0.34; O 2.33 -1.64 0.23; O -2.53 0.56 -1.35; O -1.08 2.63 -0.75; O 2.14 1.70 -1.19; O -2.32 1.49 1.27; Si -2.44 1.81 -0.35; In -0.98 -1.24 -2.66; In 3.38 0.30 -0.01; O 2.54 1.54 1.65; In 1.91 0.21 -2.82; O 1.08 -1.83 -2.69", "imaginary_wavenumber_cm⁻¹": 76}, "end": {"metals_about_the_emptied_site": "In3"}, "end_over_the_start_eV": {"r²SCAN": 0.09, "HSE06": 0.21, "DD-PBE0": 0.21, "HISS": 0.23, "HSE06, relaxed": 0.18}, "barrier_eV": {"r²SCAN": 0.8, "HSE06": 0.92, "DD-PBE0": 0.95, "HISS": 1.07, "HSE06, relaxed": 0.9}, "barrier's_range_across_methods": {"eV": 0.26, "percent_of_their_mean": 28}, "repeats": [{"method": "Exact exchange with RPA correlation in our DFT code, on r²SCAN's orbitals, with a screening cutoff of 200 eV and at the same k-point and structures. The program warns of so coarse a mesh, but in one InGaZnO₄ cell a 2×2×2 one moved a level and two barriers by under 0.01 eV (about 1% of a barrier).", "barrier_eV": 0.9}], "zero-point_change_eV": -0.06, "rates": {"100 °C": {"prefactor_THz": 790.0, "log10_of_the_rate_per_second": {"r²SCAN": 4.1, "HSE06": 2.5, "DD-PBE0": 2.1, "HISS": 0.5, "HSE06, relaxed": 2.8}, "range_in_decades": 3.6}, "250 °C": {"prefactor_THz": 690.0, "log10_of_the_rate_per_second": {"r²SCAN": 7.1, "HSE06": 6.0, "DD-PBE0": 5.7, "HISS": 4.6, "HSE06, relaxed": 6.2}, "range_in_decades": 2.5}, "400 °C": {"prefactor_THz": 650.0, "log10_of_the_rate_per_second": {"r²SCAN": 8.8, "HSE06": 7.9, "DD-PBE0": 7.7, "HISS": 6.8, "HSE06, relaxed": 8.1}, "range_in_decades": 2.0}}}, {"hop": "the vacancy moves", "saddles_on_the_way": 1, "film's_change": {"furthest_move": "O by 2.27 Å", "move_over_0.5_Å": "15 O and 4 In", "bonds_broken": "12 In–O", "bonds_made": "10 In–O"}, "saddle": {"its_unstable_mode_moves_most": "O", "moving_O's_metals": "In at 1.97 Å (5 O), In at 1.97 Å (5 O)", "atoms_within_3.5_Å_of_the_moving_O_xyz": "O 0.00 0.00 0.00; In 0.90 -0.95 -1.47; In -0.84 0.83 1.58; O 2.47 -1.07 0.18; O 1.28 0.41 2.42; In 2.37 1.17 0.86; O -1.88 2.08 -1.21; O 0.44 0.31 -3.06; In 1.70 -1.68 2.01; In -0.68 -3.03 0.45; O -0.69 2.89 1.02; O -2.87 0.10 1.40; O -1.20 -2.04 2.26; O 0.16 -2.91 -1.61; O 2.61 1.81 -1.10; In 0.89 2.26 -2.44", "imaginary_wavenumber_cm⁻¹": 183}, "end": {"metals_about_the_emptied_site": "In4"}, "end_over_the_start_eV": {"r²SCAN": 0.22, "HSE06": 0.21, "DD-PBE0": 0.18, "HISS": 0.04, "HSE06, relaxed": 0.22}, "barrier_eV": {"r²SCAN": 1.28, "HSE06": 1.2, "DD-PBE0": 1.18, "HISS": 1.03, "HSE06, relaxed": 1.18}, "barrier's_range_across_methods": {"eV": 0.25, "percent_of_their_mean": 22}, "zero-point_change_eV": 0.0, "rates": {"100 °C": {"prefactor_THz": 480.0, "log10_of_the_rate_per_second": {"r²SCAN": -2.7, "HSE06": -1.5, "DD-PBE0": -1.3, "HISS": 0.8, "HSE06, relaxed": -1.3}, "range_in_decades": 3.4}, "250 °C": {"prefactor_THz": 600.0, "log10_of_the_rate_per_second": {"r²SCAN": 2.4, "HSE06": 3.2, "DD-PBE0": 3.4, "HISS": 4.9, "HSE06, relaxed": 3.4}, "range_in_decades": 2.5}, "400 °C": {"prefactor_THz": 670.0, "log10_of_the_rate_per_second": {"r²SCAN": 5.2, "HSE06": 5.8, "DD-PBE0": 6.0, "HISS": 7.1, "HSE06, relaxed": 6.0}, "range_in_decades": 1.9}}}, {"hop": "the vacancy moves", "saddles_on_the_way": 2, "at_the_highest": "a rearrangement on the way", "film's_change": {"furthest_move": "O by 2.43 Å", "move_over_0.5_Å": "9 O and 2 In", "bonds_broken": "7 In–O and 2 Si–O", "bonds_made": "11 In–O and 2 Si–O"}, "saddle": {"its_unstable_mode_moves_most": "O", "moving_O's_metals": "Si at 2.03 Å (5 O), In at 2.13 Å (6 O), Si at 2.13 Å (5 O), In at 2.22 Å (6 O)", "atoms_within_3.5_Å_of_the_moving_O_xyz": "O 0.00 0.00 0.00; Si -0.91 -1.34 -1.22; In 1.80 -0.05 1.13; Si -0.66 1.68 1.13; In 0.72 1.12 -1.77; O -0.15 0.55 2.37; O -1.04 -0.01 -2.23; O 0.47 -2.27 -0.91; O -0.04 2.55 -0.18; O -2.24 -1.54 -0.28; O -2.25 1.55 0.72; O 2.55 1.17 -0.63", "imaginary_wavenumber_cm⁻¹": 210}, "end": {"metals_about_the_emptied_site": "In2Si"}, "end_over_the_start_eV": {"r²SCAN": -0.78, "HSE06": -0.62, "DD-PBE0": -0.62, "HISS": -0.58, "HSE06, relaxed": -0.6}, "barrier_eV": {"r²SCAN": 1.29, "HSE06": 1.51, "DD-PBE0": 1.56, "HISS": 1.86, "HSE06, relaxed": 1.5}, "barrier's_range_across_methods": {"eV": 0.57, "percent_of_their_mean": 37}, "zero-point_change_eV": -0.15, "rates": {"100 °C": {"prefactor_THz": 8700.0, "log10_of_the_rate_per_second": {"r²SCAN": -1.4, "HSE06": -4.4, "DD-PBE0": -5.1, "HISS": -9.2, "HSE06, relaxed": -4.3}, "range_in_decades": 7.7}, "250 °C": {"prefactor_THz": 4400.0, "log10_of_the_rate_per_second": {"r²SCAN": 3.2, "HSE06": 1.1, "DD-PBE0": 0.6, "HISS": -2.3, "HSE06, relaxed": 1.2}, "range_in_decades": 5.5}, "400 °C": {"prefactor_THz": 3300.0, "log10_of_the_rate_per_second": {"r²SCAN": 5.9, "HSE06": 4.2, "DD-PBE0": 3.8, "HISS": 1.6, "HSE06, relaxed": 4.3}, "range_in_decades": 4.3}}, "notes": ["Its prefactor is unusually large, as the modes are much softer at the saddle. The harmonic rate may be too high, or another of its saddles may limit it."]}]}, {"charge": "0", "start": {"vacant_O_site_in_the_perfect_film": {"its_metals_(and_how_many_O_each_has)": "Si at 1.63 Å (4 O), In at 2.10 Å (5 O), In at 2.12 Å (5 O)", "Bader_charge_e": -1.5, "electron's_potential_energy_over_the_mean_at_O_eV": -0.66}, "trapped_electrons": {"of_the_highest_filled_level": "Si with 3 O has 21% (and gains 0.89 e), In with 4 O has 17% (and gains 0.49 e)", "closest_of_those_metals": "Si–In at 2.65 Å, against 3.28 in the perfect film"}}, "search": "12 relaxations at neighbouring places, 16 NEBs and 21 saddles", "ionising": "It can give electrons to the conduction band. In r²SCAN the lowest such way found has its top 0.81 eV over the start. That is only an upper bound, and has no rate, since the band lies well over its true edge at this k-point.", "hops": "None with a converged saddle and its electrons trapped all the way was found within about 3.5 eV, which doesn't show that there is none.", "notes": ["The search went on past any minimum in which its electrons stayed on the same two metals, or in the same lone pair of a Sn, Sb or Ge, and counted that as its own site."]}], "note_on_the_runs": "A run of rough relaxations has up to four, with the time of all and the steps of the longest.", "run_times": ["rough r²SCAN relaxations of a search, in our DFT code, 9 runs (154 atoms): 332 to 1,014 s each on 4 vCPUs (AMD EPYC, Intel Xeon).", "rough r²SCAN bands, with their saddles and descents, in our DFT code, 130 runs (154 atoms): 150 to 6,746 s each on 4 vCPUs (AMD EPYC, Intel Xeon).", "r²SCAN saddle search and single point, in our DFT code, 7 runs (154 atoms): 200 to 1,580 s each on 8 vCPUs (AMD EPYC, Intel Xeon).", "single points in HSE06, DD-PBE0, HISS, with the search for lower states, in our DFT code, 7 runs (154 atoms): 35 to 87 s each on one H100.", "HSE06 saddle search and single point, in our DFT code, 3 runs (154 atoms): 32 to 36 s each on one H100.", "r²SCAN relaxation and single point, in our DFT code, 6 runs (154 atoms): 148 to 609 s each on 8 vCPUs (AMD EPYC, Intel Xeon).", "HSE06 relaxation and single point, in our DFT code, 4 runs (154 atoms): 20 to 29 s each on one H100.", "the whole cell's rough r²SCAN force constants, by finite differences, in our DFT code, 10 runs (154 atoms): 132 to 201 s each on one H100.", "single point with r²SCAN, then the RPA, in our DFT code, 2 runs (154 atoms): 83 to 86 s each on one H100.", "single points in r²SCAN, HSE06, DD-PBE0, HISS, with the search for lower states, in our DFT code, 4 runs (154 atoms): 37 to 54 s each on one H100.", "single points in HSE06, DD-PBE0, HISS, with the search for lower states, in our DFT code, 5 runs (154 atoms): 694 to 2,366 s each on 16 vCPUs (AMD EPYC, Intel Xeon).", "HSE06 saddle search and single point, in our DFT code, 3 runs (154 atoms): 1,795 to 1,837 s each on 16 vCPUs (AMD EPYC, Intel Xeon).", "HSE06 relaxation and single point, in our DFT code, 2 runs (154 atoms): 435 to 897 s each on 16 vCPUs (AMD EPYC)."]}